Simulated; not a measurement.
{"series": "Adsorption of the compounds MCp2 on Si(100)-(2×1), with one OH and one H on each dimer, and every OH on the same side of the row", "what_changes": "the central atom M", "about": "These values are gathered from the members' own records, and the series may have further members that aren't given here. A pair of members is compared in the methods that have both. The methods disagree on it if two put it in opposite orders, each by more than any stated margin, and it's otherwise too close to tell if one is within that margin. Signs are counted likewise. A percentage is null where the mean size is within the margin. Agreement between methods doesn't show that they're right.", "quantities": [{"quantity": "adsorption energy, in eV", "methods_and_checks": ["Plane-wave PAW DFT, with one adsorbate in a periodic slab's cell. A learned potential proposed the poses, r²SCAN+rVV10 relaxed the best, and the other functionals took its lowest structure, which they relaxed again on metals and left as it was elsewhere, so another form may be lower in them. Each value is for the lowest structure found in which the adsorbate stays whole, counted from the clean slab and the free adsorbate, and is negative for binding. A member that reacted in every start, or in effect in its lowest structure, is missing. Reactions weren't searched for and no barrier was calculated, so a member with no remark on a lower product may be only metastable too. Members can also differ in their cell, as each one's coverage shows, and unlike surfaces in their slab's thickness and in how fully they're ended."], "members": [{"member": "MgCp2", "note": "0.8 per nm²; Mg bonded to the surface's O at 2.21 Å; counted from a metastable form of the clean slab; its class is unchecked against measurements", "r²SCAN+rVV10": -0.69, "rev-vdW-DF2": -0.62, "RPBE-D3": -0.54, "HSE06-D3": -0.7, "ωB97M-V": -0.74}, {"member": "CoCp2", "note": "0.8 per nm²; no bond to the surface; counted from a metastable form of the clean slab; its class is unchecked against measurements; its own record has a doubt", "r²SCAN+rVV10": -0.64, "rev-vdW-DF2": -0.6, "RPBE-D3": -0.59, "HSE06-D3": -0.64}, {"member": "NiCp2", "note": "0.8 per nm²; no bond to the surface; counted from a metastable form of the clean slab; the search also met a lower product of a reaction, at -0.93 eV in r²SCAN+rVV10; its class is unchecked against measurements", "r²SCAN+rVV10": -0.61, "rev-vdW-DF2": -0.54, "RPBE-D3": -0.53, "HSE06-D3": -0.62, "ωB97M-V": -0.66}, {"member": "RuCp2", "note": "0.8 per nm²; no bond to the surface; counted from a metastable form of the clean slab; its class is unchecked against measurements", "r²SCAN+rVV10": -0.85, "rev-vdW-DF2": -0.76, "RPBE-D3": -0.79, "HSE06-D3": -0.85, "ωB97M-V": -0.89}], "agreement": {"margin": 0.05, "all methods": {"on_each_member's_sign": {"agree": 4, "disagree": 0}, "on_each_pair's_order": {"agree": 3, "disagree": 0, "too_close_to_tell": 3}}, "rev-vdW-DF2 against r²SCAN+rVV10": {"on_each_member's_sign": {"agree": 4, "disagree": 0}, "on_each_pair's_order": {"agree": 4, "disagree": 0, "too_close_to_tell": 2}, "mean_difference": 0.0675, "mean_absolute_difference_as_percent_of_the_mean_size": 9.7, "mean_absolute_difference_in_changes_between_members_as_percent_of_their_mean_size": 19.5}, "RPBE-D3 against r²SCAN+rVV10": {"on_each_member's_sign": {"agree": 4, "disagree": 0}, "on_each_pair's_order": {"agree": 3, "disagree": 0, "too_close_to_tell": 3}, "mean_difference": 0.085, "mean_absolute_difference_as_percent_of_the_mean_size": 12.2, "mean_absolute_difference_in_changes_between_members_as_percent_of_their_mean_size": 41.6}, "HSE06-D3 against r²SCAN+rVV10": {"on_each_member's_sign": {"agree": 4, "disagree": 0}, "on_each_pair's_order": {"agree": 4, "disagree": 0, "too_close_to_tell": 2}, "mean_difference": -0.005, "mean_absolute_difference_as_percent_of_the_mean_size": 0.7, "mean_absolute_difference_in_changes_between_members_as_percent_of_their_mean_size": 5.2}, "ωB97M-V against r²SCAN+rVV10": {"on_each_member's_sign": {"agree": 3, "disagree": 0}, "on_each_pair's_order": {"agree": 3, "disagree": 0}, "mean_difference": -0.0467, "mean_absolute_difference_as_percent_of_the_mean_size": 6.5, "mean_absolute_difference_in_changes_between_members_as_percent_of_their_mean_size": 4.2}}}]}